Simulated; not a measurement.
{"material": "Pmn2₁ Cu₃AsS₄(110) on I4₁/amd ScVO₄(110)", "family": "junctions of semiconductors and insulators", "design": {"substrate": "ScVO4", "film": "Cu3AsS4", "fit": 1}, "method": "One abrupt interface between two stoichiometric slabs in vacuum, at 0 K, with the film strained to the substrate. Indices are on the axes of each space group's standard setting. Each crystal was relaxed beforehand in r²SCAN+rVV10 in VASP. The learned potential PET-MAD ranked its faces and endings, and with D3 chose the arrangement, and but for magnetic metals and some other magnets set the film's thinning and inner displacements and each slab's far face, which DFT holds as they are. r²SCAN+rVV10 in our DFT code (PAW, 480 eV, dipole correction) relaxed up to 6 Å on each side of the interface, and the same atoms of each slab alone, for up to three pairs of endings. The values are those of the pair with the highest work of separation less the cost of its two cuts, which is the potential's less what the bare slabs gain in DFT. Band edges are those of the unstrained bulk crystals in HSE06, plus any spin–orbit shift from r²SCAN in VASP, lined up by the atoms' potentials in each slab's middle, and followed to the interface along any field there.", "check_against_measurements": {"summary": "The valence offsets were compared with published measurements on 103 pairs, whatever face was measured, and the conduction offsets on 40, many of them derived from measured gaps. They were 0.91 and 0.93 eV off (root mean square). Half of the valence offsets were within 0.38 eV, but 19 missed by over 1 eV, and the worst by 3.9 eV. Sorted afterwards, those with a face that is said to be made neutral by a partly filled plane, or with a warning of a field, did no better than predicting no change, and those with a gap of over 6 eV were about 1.2 eV off. The work and the dipole are unchecked. About a fifth of the library was added after this comparison: most of its magnets, ordered alloys and semimetals, every crystal of over 24 atoms, and those with Pr, Nd or a noble gas.", "properties": {"valence offset": {"bar": "missed, with a mean error in a change of 0.92 eV, against a bar of 0.35 and 1.76 for predicting no change", "least_change_taken_as_resolved": "0.95 eV"}, "conduction offset": {"bar": "missed, with a mean error in a change of 0.70 eV, against a bar of 0.35 and 1.42 for predicting no change", "least_change_taken_as_resolved": "0.95 eV"}}}, "warnings": ["Nothing tests how far the two crystals would react in time, or whether this interface could be grown. Other faces, endings or oxygen contents can give very different values."], "caution": "Some of these results are doubtful; see the notes after them.", "substrate": {"formula": "ScVO4", "space_group": "I4_1/amd", "lattice_lengths_A": [6.775, 6.775, 6.118], "face": "(110)", "cells_in_the_ending": 1, "outer_planes_before_relaxing": "O₂, ScV at 0.9 Å, O₂ at 1.9 Å, O₂ at 2.4 Å", "on_the_relaxed_bare_face": "each element's outermost atom lies at a depth of 0.0 Å for O, 0.9 Å for V and 1.1 Å for Sc", "hse06_gap_eV": 4.14, "r2scan_rvv10_gap_without_spin_orbit_coupling_eV": 2.99, "spin_orbit_coupling_included": false, "bare_ionisation_energy_eV": 8.87, "bare_electron_affinity_eV": 4.73}, "film": {"formula": "Cu3AsS4", "space_group": "Pmn2_1", "lattice_lengths_A": [7.335, 6.383, 6.107], "face": "(110)", "cells_in_the_ending": 1, "outer_planes_before_relaxing": "CuS, CuS at 0.4 Å, CuS at 1.2 Å, AsS at 1.6 Å", "on_the_relaxed_bare_face": "each element's outermost atom lies at a depth of 0.0 Å for S, 0.6 Å for Cu and 1.6 Å for As", "note": "The lattice lengths are the unstrained crystal's, and the bare levels the strained film's.", "hse06_gap_eV": 0.97, "r2scan_rvv10_gap_without_spin_orbit_coupling_eV": 0.2, "spin_orbit_coupling_included": true, "bare_ionisation_energy_eV": 5.47, "bare_electron_affinity_eV": 4.5}, "fit": "1 cell of Cu₃AsS₄(110) on 2 of ScVO₄(110), with [001] along [001], in 58.6 Å² and 176 atoms; the film is strained by +0.2% and −1.5% in the plane and +0.7% along its normal", "values": {"valence_offset_eV": 3.18, "conduction_offset_eV": 0.01, "work_of_separation_J_per_m2": 0.34, "shortest_distance_across_A": 2.07, "interface_dipole_eV": -0.22, "alignment": "between types I and II, as the two conduction edges are nearly level"}, "standard_errors": {"valence_offset_eV": 0.2, "conduction_offset_eV": 0.2, "interface_dipole_eV": 0.2}, "definitions": {"valence_offset_eV": "The film's valence edge less the substrate's.", "conduction_offset_eV": "The film's conduction edge less the substrate's.", "work_of_separation_J_per_m2": "The energy to part the interface into two relaxed slabs, with the film still strained.", "shortest_distance_across_A": "The shortest distance between an atom of the substrate and one of the film.", "interface_dipole_eV": "How far joining raises the film's levels against the substrate's, from where a common vacuum level puts them.", "standard_errors": "Rough allowances for tied endings, a field in a slab, charge in r²SCAN's bands or a semimetal's gap on the k-mesh. They aren't statistical, and leave out the method's own error."}, "search": ["the learned potential PET-MAD, with D3's dispersion, relaxed 32 placings, and has a work of separation of 0.42 J/m² for this one", "ScVO₄ ends, before relaxing and in one cell of its face, in O₂, ScV at 0.9 Å, O₂ at 1.9 Å, O₂ at 2.4 Å", "Cu₃AsS₄ ends, before relaxing and in one cell of its face, in CuS, CuS at 0.4 Å, CuS at 1.2 Å, AsS at 1.6 Å"], "other_endings": [], "bonding": "shortest distance across 2.07 Å (Cu–O, the film's atom first); contacts within 1.17 times their covalent radii and 0.7 Å of both atoms' shortest: Cu–O 3.4 per nm² at 2.07–2.10 Å, S–Sc 3.4 per nm² at 2.83–3.15 Å", "structure": {"cell_A": [[3.292, 5.156, 0.0], [-8.075, 5.156, 0.0], [0.0, 0.0, 57.6]], "symbols": "O O Sc V O O O O Sc V O O O O Sc V O O O O Sc V O O O O Sc V O O O O Sc V O O O O Sc V O O O O Sc V O O O O Sc V O O O O Sc V O O O O Sc V O O O O Sc V O O O O Sc V O O O O Sc V O O O O Sc V O O O O Sc V O O Cu S S Cu Cu S As S S As S Cu Cu S S Cu Cu S S Cu Cu S As S S As S Cu Cu S S Cu Cu S S Cu Cu S As S S As S Cu Cu S S Cu Cu S S Cu Cu S As S S As S Cu Cu S S Cu Cu S S Cu Cu S As S S As S Cu Cu S S Cu", "substrate_atoms": 96, "positions_from_the_learned_potential_A": [[-3.72, 6.26, 7.05], [-1.03, 4.06, 7.05], [-5.23, 5.17, 8.14], [-1.19, 2.58, 7.88], [-5.0, 7.44, 8.85], [0.21, 2.88, 8.87], [-6.68, 5.58, 9.51], [1.9, 4.74, 9.51], [-6.43, 7.74, 10.35], [-2.39, 5.16, 10.41], [-0.19, 1.4, 11.34], [-4.58, 8.91, 11.33], [0.64, 3.74, 11.87], [-5.42, 6.57, 11.87], [-3.59, 7.73, 12.79], [-5.23, 5.16, 12.79], [-0.92, 4.73, 13.72], [-3.87, 5.58, 13.72], [-5.06, 8.16, 14.26], [0.28, 2.15, 14.26], [-2.39, 5.16, 15.19], [1.65, 2.58, 15.19], [1.45, 4.0, 16.11], [-6.24, 6.32, 16.11], [-3.4, 6.32, 16.66], [-1.39, 4.0, 16.66], [0.45, 5.16, 17.58], [-3.59, 7.73, 17.58], [-4.96, 7.31, 18.51], [0.17, 3.0, 18.51], [-6.71, 5.58, 19.05], [1.92, 4.73, 19.05], [1.65, 2.58, 19.98], [-2.39, 5.16, 19.98], [-0.2, 1.4, 20.92], [-4.6, 8.89, 20.91], [0.63, 3.74, 21.47], [-5.43, 6.59, 21.48], [-1.23, 2.56, 22.37], [-5.22, 5.15, 22.34], [-0.97, 4.7, 23.31], [-3.88, 5.61, 23.32], [-5.01, 8.2, 24.07], [0.26, 2.02, 23.77], [-8.02, 5.13, 24.58], [-6.48, 7.56, 24.82], [1.1, 3.59, 25.87], [-6.4, 6.05, 25.57], [-1.33, 1.1, 7.05], [-3.43, 9.22, 7.05], [0.45, 5.17, 8.14], [-3.58, 7.74, 7.88], [-2.61, 2.28, 8.85], [-2.18, 8.03, 8.87], [-1.0, 5.58, 9.51], [-3.78, 4.74, 9.51], [-4.04, 2.58, 10.35], [-8.07, 5.16, 10.41], [-2.58, 6.55, 11.34], [-2.19, 3.75, 11.33], [-5.05, 3.74, 11.87], [0.27, 6.57, 11.87], [-1.2, 2.58, 12.79], [0.45, 5.16, 12.79], [-6.6, 4.73, 13.72], [1.82, 5.58, 13.72], [-2.67, 3.0, 14.26], [-2.11, 7.31, 14.26], [3.29, 5.16, 15.19], [-0.75, 7.73, 15.19], [-4.23, 4.0, 16.11], [-0.55, 6.32, 16.11], [-1.0, 1.16, 16.66], [-3.78, 9.15, 16.66], [-5.23, 5.16, 17.58], [-1.2, 2.58, 17.58], [-2.56, 2.15, 18.51], [-2.22, 8.16, 18.51], [-1.02, 5.58, 19.05], [-3.76, 4.73, 19.05], [-0.75, 7.73, 19.98], [3.29, 5.16, 19.98], [-2.58, 6.57, 20.94], [-2.19, 3.74, 20.91], [-4.98, 3.76, 21.43], [0.26, 6.57, 21.49], [-3.63, 7.74, 22.42], [0.42, 5.14, 22.4], [-6.62, 4.67, 23.19], [1.73, 5.51, 23.4], [-2.64, 2.97, 23.93], [-2.17, 7.4, 23.92], [-2.41, 5.17, 24.65], [-4.06, 2.66, 24.86], [-4.03, 4.12, 25.7], [-0.77, 6.35, 25.76], [-1.63, 7.01, 49.91], [-3.06, 5.46, 50.55], [0.57, 6.82, 50.06], [-2.08, 3.72, 49.59], [-4.7, 8.91, 48.7], [-5.9, 7.24, 49.41], [-4.57, 5.55, 48.94], [-2.53, 8.82, 49.03], [-0.52, 3.97, 48.08], [0.61, 5.91, 48.06], [-0.53, 0.36, 47.59], [0.8, 2.2, 47.63], [-2.36, 7.73, 47.01], [-3.58, 5.82, 46.92], [-0.17, 7.3, 46.5], [-2.21, 4.04, 46.53], [-5.18, 9.56, 45.61], [-6.39, 7.66, 45.6], [-3.0, 9.09, 45.27], [-5.11, 5.85, 45.24], [0.0, 6.21, 44.51], [-1.24, 4.32, 44.44], [0.09, 2.57, 44.04], [2.18, 5.84, 44.01], [-4.04, 6.18, 43.28], [-2.86, 8.09, 43.25], [-0.71, 7.61, 42.86], [-2.8, 4.36, 42.79], [2.3, 4.74, 42.04], [1.06, 2.87, 42.03], [-3.57, 9.49, 41.67], [-5.65, 6.24, 41.67], [-0.6, 6.63, 40.79], [-1.82, 4.72, 40.78], [1.6, 6.15, 40.41], [-0.52, 2.92, 40.39], [-3.48, 8.43, 39.65], [-4.72, 6.55, 39.59], [-3.39, 4.79, 39.19], [-1.3, 8.06, 39.16], [0.56, 3.25, 38.43], [1.74, 5.15, 38.4], [-4.19, 9.83, 38.01], [-6.28, 6.59, 37.94], [-1.18, 6.96, 37.19], [-2.42, 5.09, 37.18], [1.02, 6.55, 36.82], [-1.05, 3.31, 36.82], [-4.08, 8.85, 35.94], [-5.3, 6.94, 35.93], [-1.88, 8.38, 35.56], [-4.0, 5.14, 35.54], [1.12, 5.5, 34.8], [-0.12, 3.61, 34.74], [-6.87, 7.01, 34.34], [-4.78, 10.28, 34.31], [-2.92, 5.47, 33.58], [-1.74, 7.37, 33.55], [0.41, 6.89, 33.16], [-1.69, 3.65, 33.09], [-4.64, 9.22, 32.32], [-5.89, 7.34, 32.35], [-2.45, 8.77, 31.96], [-4.56, 5.53, 32.0], [0.54, 5.92, 31.08], [-0.68, 4.0, 31.1], [2.74, 5.46, 30.68], [0.65, 2.22, 30.68], [-2.34, 7.79, 29.91], [-3.54, 5.86, 29.99], [-2.3, 4.06, 29.56], [-0.19, 7.32, 29.44], [-6.33, 7.72, 28.73], [-5.11, 9.62, 28.67], [-3.05, 9.08, 28.19], [-5.33, 5.77, 28.74], [0.09, 6.09, 27.58], [-1.45, 4.45, 27.6], [-1.01, 0.78, 27.12], [-0.02, 2.77, 27.4]], "relaxed_positions_A": [[-3.72, 6.26, 7.05], [-1.03, 4.06, 7.05], [-5.23, 5.17, 8.14], [-1.19, 2.58, 7.88], [-5.0, 7.44, 8.85], [0.21, 2.88, 8.87], [-6.68, 5.58, 9.51], [1.9, 4.74, 9.51], [-6.43, 7.74, 10.35], [-2.39, 5.16, 10.41], [-0.19, 1.4, 11.34], [-4.58, 8.91, 11.33], [0.64, 3.74, 11.87], [-5.42, 6.57, 11.87], [-3.59, 7.73, 12.79], [-5.23, 5.16, 12.79], [-0.92, 4.73, 13.72], [-3.87, 5.58, 13.72], [-5.06, 8.16, 14.26], [0.28, 2.15, 14.26], [-2.39, 5.16, 15.19], [1.65, 2.58, 15.19], [1.45, 4.0, 16.11], [-6.24, 6.32, 16.11], [-3.4, 6.32, 16.66], [-1.39, 4.0, 16.66], [0.45, 5.16, 17.58], [-3.59, 7.73, 17.58], [-4.96, 7.31, 18.51], [0.17, 3.0, 18.51], [-6.71, 5.58, 19.05], [1.92, 4.73, 19.05], [1.65, 2.58, 19.98], [-2.39, 5.16, 19.98], [-0.21, 1.41, 20.91], [-4.6, 8.89, 20.9], [0.64, 3.75, 21.44], [-5.44, 6.59, 21.47], [-1.24, 2.55, 22.39], [-5.2, 5.15, 22.33], [-0.97, 4.7, 23.3], [-3.87, 5.62, 23.3], [-5.0, 8.22, 24.05], [0.26, 2.02, 23.73], [-8.01, 5.13, 24.58], [-6.48, 7.56, 24.78], [1.07, 3.55, 25.83], [-6.4, 6.04, 25.52], [-1.33, 1.1, 7.05], [-3.43, 9.22, 7.05], [0.45, 5.17, 8.14], [-3.58, 7.74, 7.88], [-2.61, 2.28, 8.85], [-2.18, 8.03, 8.87], [-1.0, 5.58, 9.51], [-3.78, 4.74, 9.51], [-4.04, 2.58, 10.35], [-8.07, 5.16, 10.41], [-2.58, 6.55, 11.34], [-2.19, 3.75, 11.33], [-5.05, 3.74, 11.87], [0.27, 6.57, 11.87], [-1.2, 2.58, 12.79], [0.45, 5.16, 12.79], [-6.6, 4.73, 13.72], [1.82, 5.58, 13.72], [-2.67, 3.0, 14.26], [-2.11, 7.31, 14.26], [3.29, 5.16, 15.19], [-0.75, 7.73, 15.19], [-4.23, 4.0, 16.11], [-0.55, 6.32, 16.11], [-1.0, 1.16, 16.66], [-3.78, 9.15, 16.66], [-5.23, 5.16, 17.58], [-1.2, 2.58, 17.58], [-2.56, 2.15, 18.51], [-2.22, 8.16, 18.51], [-1.02, 5.58, 19.05], [-3.76, 4.73, 19.05], [-0.75, 7.73, 19.98], [3.29, 5.16, 19.98], [-2.59, 6.57, 20.92], [-2.19, 3.74, 20.9], [-4.97, 3.77, 21.4], [0.25, 6.57, 21.48], [-3.64, 7.75, 22.43], [0.4, 5.14, 22.38], [-6.61, 4.68, 23.15], [1.73, 5.52, 23.36], [-2.63, 2.95, 23.92], [-2.16, 7.42, 23.87], [-2.41, 5.18, 24.68], [-4.07, 2.68, 24.84], [-4.02, 4.16, 25.66], [-0.83, 6.38, 25.74], [-1.62, 7.03, 49.9], [-3.05, 5.48, 50.55], [0.59, 6.84, 50.06], [-2.06, 3.74, 49.59], [-4.68, 8.93, 48.69], [-5.89, 7.26, 49.4], [-4.56, 5.57, 48.94], [-2.52, 8.84, 49.02], [-0.51, 3.99, 48.07], [0.63, 5.93, 48.05], [-0.51, 0.38, 47.58], [0.81, 2.22, 47.63], [-2.34, 7.75, 47.01], [-3.57, 5.84, 46.91], [-0.15, 7.32, 46.49], [-2.19, 4.06, 46.52], [-5.17, 9.58, 45.61], [-6.38, 7.69, 45.59], [-2.98, 9.11, 45.26], [-5.1, 5.87, 45.24], [0.02, 6.23, 44.5], [-1.22, 4.35, 44.44], [0.11, 2.59, 44.04], [2.2, 5.86, 44.01], [-4.02, 6.2, 43.28], [-2.84, 8.11, 43.25], [-0.69, 7.63, 42.86], [-2.79, 4.38, 42.79], [2.32, 4.76, 42.04], [1.07, 2.89, 42.02], [-3.56, 9.51, 41.66], [-5.63, 6.26, 41.66], [-0.59, 6.65, 40.79], [-1.81, 4.74, 40.77], [1.61, 6.17, 40.41], [-0.5, 2.94, 40.39], [-3.46, 8.45, 39.65], [-4.7, 6.57, 39.59], [-3.37, 4.81, 39.19], [-1.28, 8.08, 39.16], [0.57, 3.27, 38.43], [1.75, 5.17, 38.4], [-4.17, 9.85, 38.0], [-6.27, 6.61, 37.94], [-1.16, 6.99, 37.19], [-2.41, 5.11, 37.17], [1.04, 6.57, 36.81], [-1.04, 3.33, 36.81], [-4.07, 8.87, 35.94], [-5.29, 6.97, 35.92], [-1.87, 8.4, 35.56], [-3.98, 5.16, 35.54], [1.13, 5.52, 34.8], [-0.11, 3.63, 34.74], [-6.85, 7.03, 34.33], [-4.76, 10.3, 34.31], [-2.91, 5.49, 33.58], [-1.72, 7.39, 33.55], [0.43, 6.92, 33.15], [-1.67, 3.67, 33.09], [-4.65, 9.22, 32.33], [-5.89, 7.33, 32.33], [-2.44, 8.78, 31.95], [-4.54, 5.53, 32.0], [0.52, 5.94, 31.08], [-0.66, 4.0, 31.09], [2.73, 5.46, 30.69], [0.64, 2.2, 30.65], [-2.32, 7.77, 29.92], [-3.54, 5.87, 29.98], [-2.29, 4.06, 29.56], [-0.18, 7.32, 29.41], [-6.33, 7.71, 28.72], [-5.12, 9.61, 28.67], [-3.06, 9.05, 28.2], [-5.33, 5.76, 28.72], [0.09, 6.08, 27.57], [-1.44, 4.43, 27.59], [-1.02, 0.75, 27.07], [-0.04, 2.72, 27.41]], "largest_force_eV_per_A": 0.013}, "notes_on_the_results": {"warnings": ["In r²SCAN's narrower gaps the two crystals' bands overlap, so charge that passes between them may make the offsets too small."]}, "run_times": ["structure search with the learned potential PET-MAD and D3 (176 atoms): 380 s on 16 vCPUs (AMD EPYC).", "r²SCAN+rVV10 potentials and edges of a bulk crystal in our DFT code, 2 runs (12 to 16 atoms): 7 to 9 s each on 16 vCPUs (AMD EPYC).", "HSE06 band edges of a bulk crystal in our DFT code, 2 runs (12 to 16 atoms): 10 to 26 s each on 16 vCPUs (AMD EPYC, Intel Xeon).", "r²SCAN+rVV10 relaxation of a slab in our DFT code, 3 runs (80 to 176 atoms): 203 to 824 s each on 16 vCPUs (Intel Xeon).", "r²SCAN+rVV10 single point of a slab in our DFT code, 3 runs (80 to 176 atoms): 63 to 315 s each on 16 vCPUs (Intel Xeon)."]}